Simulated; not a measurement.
{"formula": "LuCrPoO6", "space_group": "P-31c", "property": "altermagnetism and spin splitting", "method": {"name": "r²SCAN", "program": "dft", "known_error": "Its classing of a given order agreed with a second analysis for all 137 antiferromagnets in our tests, so it is as sure as the calculated order and structure."}, "notes": ["These values belong to the calculated collinear order, which may well not be the real one, and another order would have others.", "The values leave out spin–orbit coupling.", "The remaining notes are on the crystal's structure and ground state.", "Nearly all the compounds of Po from which the hull is built are copies of like elements' compounds, so a missing competing phase is likelier than usual.", "r²SCAN can choose the wrong magnetic order, or give one to a crystal that really has none."], "caution": "The crystal's structure or ground state is in some doubt; see the notes after the results.", "values": {"is_altermagnet": false, "largest_spin_moment_within_a_sphere_μB": 2.09}, "structure": {"cell": {"a": 5.243, "c": 9.454}, "sites": [["Lu", "2b", 0, 0, 0], ["Cr", "2c", "1/3", "2/3", 0.25], ["Po", "2d", "2/3", "1/3", 0.25], ["O", "12i", -0.0204, 0.3418, 0.6354]], "relaxed_in": "r²SCAN", "starting_structure": "a guess, made by putting other elements into another crystal's structure, with its cell estimated from like compounds, by learned potentials and a fit to DFT's volumes"}, "ground_state": {"method": "r²SCAN", "program": "dft", "energy_above_hull_meV_per_atom": 130, "magnetic_order": "antiferromagnetic"}, "notes_on_the_results": {"notes": ["In the calculated order, spins are opposed in 2/3 of the Cr–Cr pairs at 5.24 Å and in 1/3 at 5.61 Å. The real crystal's pattern can be another.", "It isn't an altermagnet, since a translation takes one spin's atoms to the other's, which makes the two spins' bands the same at every k-point. None of the orders that were searched is one.", "The remaining notes are on the crystal's structure and ground state.", "A non-collinear magnetic order, of which none was calculated, is likely to be lower.", "The ground state's band edges weren't searched for again with spin–orbit coupling, so its gap with that may be too wide.", "Without a U, the gap in r²SCAN of a compound with moments on an open d shell can be several times too narrow."]}}